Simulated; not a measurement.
{"reaction": "Si(CH3)3(OCH3) + Si(CH3)(OSiH3)3 → Si(CH3)4 + Si(OCH3)(OSiH3)3", "site": "Si(CH3)(OSiH3)3 stands for a methyl. The surface is a low-k SiOCH.", "what": "Exchange. It breaks Si–O and Si–C, and makes Si–C and Si–O.", "about": "In area-selective deposition, unwanted growth often starts at a few sites or flaws of the surface that should stay bare. This is one first reaction at such a site, of a precursor, a fragment of one, an inhibitor, a co-reactant or a by-product. The second reactant is a small molecule that stands for one site of a surface, and its other groups only cap the bonds that would go on into the solid. It's free in the gas, so it lacks the solid's stiffness, crowding and neighbouring sites, and a cap that bends round and binds can set a value or a trend. Each molecule is taken as a monomer, though some dimerise, as many of Al's do. The entropies and rates are those of two free molecules, so they don't give a chance of sticking to a surface. The reaction was listed by rule, so the same pair may react faster in another way, and its molecules may never have been made. A complex may be held by a cap, and needn't be the lowest. Formulas show which atoms were joined at the start, and no multiple bonds.", "method": {"program": "PySCF 2.15.1, in Gaussian basis sets with density fitting. Elements beyond Kr have scalar-relativistic core potentials, and lighter ones no relativity.", "search": "The learned potential OrbMol-v2 searched each molecule's shapes, conformers and spins. It sought the path from random guesses with the bonds half made, and by drawing the free molecules together, and followed each saddle down on both sides. Isomers of one complex are taken to interconvert freely.", "structures": "The lowest few forms of each molecule and the lowest path's saddles were relaxed in ωB97X-D3(BJ), in def2-TZVP with def2-SVP on C and H. So were that path's intermediates, and the reactants' complex and the deepest one where the potential binds them by over 34 kJ/mol, in one whole spin. That functional also gave the harmonic vibrations (by finite differences), the dipoles, the Mayer bond orders and the Hirshfeld charges, whose free atoms are spherical, spin-restricted Hartree–Fock ones.", "energies": "Single points on those structures in def2-TZVPD, with no counterpoise correction. ωB97M-V is the main method, and each molecule has the spin that is lowest in it. Open shells are unrestricted, and so is a singlet saddle, pair's complex or molecule with a partly filled d shell, where ωB97X-D3(BJ) finds that lower. Those states were tested for stability only in that functional, from which the others start. The d⁰ molecules of Cr, Ru and Os were tested too, unless a doubt says otherwise, but are taken as open shells only where all four functionals prefer that by 8 kJ/mol or more, since exact exchange favours it. Other singlet molecules are restricted and untested. r²SCAN has no exact exchange, and usually puts barriers too low. Spin–orbit coupling is left out, but for the levels of free O, OH and halogen atoms, which are from separate first-order PBE0 runs in our DFT code.", "CCSD(T)": "On restricted Hartree–Fock orbitals with a frozen core, in def2-TZVPP, plus MP2's change on going to def2-QZVPP. It isn't extrapolated to a complete basis. Transition metals' outer s and p shells, and the d shells of Ga to Br and In to I, are correlated in these valence bases with no counterpoise correction, which overbinds their saddles and complexes (by up to 26 kJ/mol, or 39%, in a few tests in MP2).", "thermal_terms": "Ideal gases at 1 bar, of rigid rotors with unscaled harmonic vibrations, each in one conformer. The entropy of modes under about 100 cm⁻¹ is damped by Grimme's formula. All the methods share these terms.", "rates": "Transition-state theory from the free reactants over each saddle, with Eckart's tunnelling. That is in series with their meeting, as hard spheres 5 Å across, and with the products' parting, by detailed balance with such a meeting (or for a single product, with its falling apart at kT/h). They're forward rates, in the limit of high pressure, with any complex in a steady state. An error of 10 kJ/mol changes one eightfold at 300 °C. The shared entropies' error can be tenfold too, and isn't in the spread."}, "known_errors": ["Against measurements on small molecules, ωB97M-V missed three of our five marks. Its reaction enthalpies are off by 7 kJ/mol on average (8%) in 27 cases with no transition metal, which passed, and by 20 (24%) in 14 with one, which missed. Its 16 rates of abstraction are off threefold on average, which passed. Its 12 other rates are off twentyfold, and their changes between like cases by 106%, which missed. The worst are its only two of transition metals: Ti(NMe2)4 with NH3 is ten million times too slow, for no known reason, and Fe(CO)4 with H2, which changes spin, 20,000 times too fast. Its 20 activation energies are off by 7 kJ/mol (42%), which missed. In that order CCSD(T), which lacks that Ti case, is off by 6%, 16%, elevenfold, eightfold and 21%. Four more cases have no calculated rate. Nearly all the rates are of silanes and germanes, and none is of Mo, W, Ru, Rh or Ir, nor of an exchange between centres, a silylation, an addition to an oxo or a transfer of O.", "In 47 random cases with a rate, most of them small, a separate search from other random starts gave one over ten times higher in 1 (2%), by 300,000 times, and over ten times lower in 2.", "DFT refines only the potential's lowest saddle for a stage, unless that fails. ", "No site's model was checked against a measurement on a surface. So a small difference between two sites may be chance."], "molecules": {"Si(CH3)3(OCH3)": {"spin": "singlet", "reacting_bonds": ["Si–O 1.66 Å, order 1.12"], "charges_e": ["Si +0.43"], "dipole_D": 1.14, "symmetry_number": 1}, "Si(CH3)(OSiH3)3": {"spin": "singlet", "reacting_bonds": ["Si–C 1.84 Å, order 1.22"], "charges_e": ["Si +0.57"], "dipole_D": 0.15, "symmetry_number": 3}, "Si(CH3)4": {"spin": "singlet", "reacting_bonds": ["Si–C 1.88 Å, order 1.12"], "charges_e": ["Si +0.39"], "dipole_D": 0.0, "symmetry_number": 12}, "Si(OCH3)(OSiH3)3": {"spin": "singlet", "reacting_bonds": ["Si–O 1.62 Å, order 1.24"], "charges_e": ["Si +0.60"], "dipole_D": 1.13, "symmetry_number": 1}}, "reaction_enthalpy_at_298_K_kJ_mol": {"ωB97M-V": -1.4, "PW6B95-D3(BJ)": 0.5, "PBE0-D3(BJ)": -2.0, "r²SCAN-D4": -3.1, "CCSD(T)": -5.4, "range": "5.9 kJ/mol, of values near zero", "signs": "too near zero to tell"}, "of_which_zero_point_kJ_mol": -0.5, "reaction_entropy_at_298_K_J_mol_K": -3.1, "ωB97M-V_reaction_free_energy_at_1_bar_kJ_mol": {"100 °C": 0.2, "200 °C": 1.1, "300 °C": 2.2, "400 °C": 3.3}, "paths": [{"whole_spin": "singlet", "tries": 224, "path": "The lowest found. A lower one may exist.", "stages": [{"saddle_between": "the reactants' complex and the products' complex, by descents on the potential, whose saddle is like this one", "imaginary_mode_cm-1": "216i", "enthalpy_over_the_free_reactants_at_298_K_kJ_mol": {"ωB97M-V": 220.5, "PW6B95-D3(BJ)": 213.7, "PBE0-D3(BJ)": 219.7, "r²SCAN-D4": 222.4, "range": "8.7 kJ/mol, 4% of their mean size", "signs": "agree"}, "of_which_zero_point_kJ_mol": 12.2, "entropy_at_298_K_J_mol_K": -248.8, "parting": ["Si–O 1.97 Å, order 0.51", "Si–C 2.09 Å, order 0.61"], "forming": ["Si–C 2.17 Å, order 0.55", "Si–O 1.77 Å, order 0.79"], "other_bonds_between_the_two": ["Si–Si 2.82 Å, order 0.14"], "charge_on_the_first_reactants_atoms_e": 0.1, "structure_Å": "C 0.00 0.00 0.00; H 0.61 -0.53 -0.75; H -0.30 0.97 -0.41; H -0.90 -0.59 0.24; O 0.74 0.22 1.20; Si 1.87 -1.08 2.16; C 0.41 -2.26 2.28; H -0.36 -1.85 2.95; H 0.73 -3.23 2.69; H -0.07 -2.44 1.31; C 3.03 -1.35 0.71; H 3.38 -2.39 0.77; H 2.60 -1.17 -0.28; H 3.92 -0.71 0.81; C 2.99 -1.72 3.56; H 2.50 -1.71 4.55; H 3.24 -2.77 3.33; H 3.93 -1.16 3.63; C 1.76 0.76 3.31; H 1.04 0.07 3.79; H 1.19 1.70 3.43; H 2.65 0.83 3.95; Si 1.78 1.64 1.41; O 3.06 2.58 1.98; Si 4.48 2.52 2.79; H 5.08 1.16 2.71; H 5.42 3.51 2.20; H 4.26 2.85 4.22; O 2.39 1.46 -0.12; Si 3.71 2.17 -0.79; H 3.61 3.65 -0.80; H 3.80 1.68 -2.19; H 4.96 1.77 -0.08; O 0.58 2.76 1.42; Si 0.67 4.38 1.70; H -0.69 4.94 1.48; H 1.08 4.64 3.10; H 1.63 5.04 0.78"}]}], "rates": {"°C": [100, 200, 300, 400], "log10_rate_constant_cm3_per_molecule_and_s": {"ωB97M-V": [-50.2, -43.4, -38.9, -35.8], "PW6B95-D3(BJ)": [-49.2, -42.7, -38.3, -35.2], "PBE0-D3(BJ)": [-50.1, -43.3, -38.9, -35.7], "r²SCAN-D4": [-50.5, -43.6, -39.1, -35.9], "range": [1.3, 0.9, 0.8, 0.7]}, "ωB97M-V_log10_chance_per_collision": [-40.6, -33.9, -29.5, -26.3], "ωB97M-V_limited_at_300_°C_by": "a saddle", "ωB97M-V_tunnelling_factor_at_the_highest_saddle": [1.0, 1.0, 1.0, 1.0]}, "run_times": ["search over shapes, conformers and spins, with the learned potential OrbMol-v2, 4 runs (17 to 21 atoms): 30 to 109 s each on 4 vCPUs (AMD EPYC).", "ωB97X-D3(BJ) relaxations and vibrations, and single points in four functionals, in PySCF, 2 runs (17 to 18 atoms): 282 to 464 s each on 8 vCPUs (AMD EPYC).", "ωB97X-D3(BJ) relaxations and vibrations, and single points in four functionals, in PySCF, 2 runs (20 to 21 atoms): 697 to 1,387 s each on 16 vCPUs (AMD EPYC).", "search for a reaction's path, with the learned potential OrbMol-v2, 2 runs (38 atoms): 2,139 to 2,478 s each on 16 vCPUs (AMD EPYC).", "ωB97X-D3(BJ) saddle search and vibrations, and single points in four functionals, in PySCF (38 atoms): 5,562 s on 32 vCPUs (Intel Xeon).", "CCSD(T) in a triple-zeta basis, and MP2 in that and a quadruple-zeta one, in PySCF, 2 runs (17 to 18 atoms): 1,135 to 2,697 s each on 16 vCPUs (AMD EPYC).", "CCSD(T) in a triple-zeta basis, and MP2 in that and a quadruple-zeta one, in PySCF, 2 runs (20 to 21 atoms): 4,379 to 6,911 s each on 32 vCPUs (AMD EPYC)."]}